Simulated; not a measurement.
{"material": "R3m InGaZnO₄(11-20) on Fm-3m Ar(111)", "family": "junctions of semiconductors and insulators", "design": {"substrate": "Ar", "film": "InGaZnO4", "fit": 1}, "method": "One abrupt interface between two stoichiometric slabs in vacuum, at 0 K, with the film strained to the substrate. Indices are on the axes of each space group's standard setting. Each crystal was relaxed beforehand in r²SCAN+rVV10 in VASP. The learned potential PET-MAD ranked its faces and endings, and with D3 chose the arrangement, and but for magnetic metals and some other magnets set the film's thinning and inner displacements and each slab's far face, which DFT holds as they are. r²SCAN+rVV10 in our DFT code (PAW, 480 eV, dipole correction) relaxed up to 6 Å on each side of the interface, and the same atoms of each slab alone, for up to three pairs of endings. The values are those of the pair with the highest work of separation less the cost of its two cuts, which is the potential's less what the bare slabs gain in DFT. Band edges are those of the unstrained bulk crystals in HSE06, plus any spin–orbit shift from r²SCAN in VASP, lined up by the atoms' potentials in each slab's middle, and followed to the interface along any field there.", "check_against_measurements": {"summary": "The valence offsets were compared with published measurements on 103 pairs, whatever face was measured, and the conduction offsets on 40, many of them derived from measured gaps. They were 0.91 and 0.93 eV off (root mean square). Half of the valence offsets were within 0.38 eV, but 19 missed by over 1 eV, and the worst by 3.9 eV. Sorted afterwards, those with a face that is said to be made neutral by a partly filled plane, or with a warning of a field, did no better than predicting no change, and those with a gap of over 6 eV were about 1.2 eV off. The work and the dipole are unchecked. About a fifth of the library was added after this comparison: most of its magnets, ordered alloys and semimetals, every crystal of over 24 atoms, and those with Pr, Nd or a noble gas.", "properties": {"valence offset": {"bar": "missed, with a mean error in a change of 0.92 eV, against a bar of 0.35 and 1.76 for predicting no change", "least_change_taken_as_resolved": "0.95 eV"}, "conduction offset": {"bar": "missed, with a mean error in a change of 0.70 eV, against a bar of 0.35 and 1.42 for predicting no change", "least_change_taken_as_resolved": "0.95 eV"}}}, "known_limit": "Our DFT code often warns that a k-mesh, which is shifted off Γ, lacks the crystal's symmetry. For 107 bulk crystals with that warning, the HSE06 gaps were within 0.1 eV of VASP's. Its effect on the slabs is untested.", "warnings": ["InGaZnO₄ is a small ordered cell, which stands for a crystal whose mixed atoms are usually disordered. Its gap and band edges may differ from a random one's by a few tenths of an eV.", "Nothing tests how far the two crystals would react in time, or whether this interface could be grown. Other faces, endings or oxygen contents can give very different values."], "substrate": {"formula": "Ar", "space_group": "Fm-3m", "lattice_lengths_A": [5.176, 5.176, 5.176], "face": "(111)", "cells_in_the_ending": 1, "outer_planes_before_relaxing": "Ar, Ar at 3.0 Å", "hse06_gap_eV": 10.41, "r2scan_rvv10_gap_without_spin_orbit_coupling_eV": 9.53, "spin_orbit_coupling_included": false, "bare_ionisation_energy_eV": 10.9, "bare_electron_affinity_eV": 0.49}, "film": {"formula": "InGaZnO4", "space_group": "R3m", "lattice_lengths_A": [3.31, 3.31, 25.721], "face": "(11-20)", "cells_in_the_ending": 1, "outer_planes_before_relaxing": "InGaZnO₄, InGaZnO₄ at 1.7 Å", "on_the_relaxed_bare_face": "each element's outermost atom lies at a depth of 0.0 Å for O, 0.3 Å for Ga, 0.3 Å for In and 0.3 Å for Zn", "note": "The lattice lengths are the unstrained crystal's, and the bare levels the strained film's.", "hse06_gap_eV": 2.99, "r2scan_rvv10_gap_without_spin_orbit_coupling_eV": 1.71, "spin_orbit_coupling_included": true, "bare_ionisation_energy_eV": 7.17, "bare_electron_affinity_eV": 4.18}, "fit": "3 cells of InGaZnO₄(11-20) on 12 of Ar(111), with [4-40-1] along [01-1], in 139.2 Å² and 315 atoms; the film is strained by −1.2% and −4.4% in the plane and +3.5% along its normal", "values": {"valence_offset_eV": 3.99, "conduction_offset_eV": -3.43, "work_of_separation_J_per_m2": 0.18, "shortest_distance_across_A": 3.02, "interface_dipole_eV": 0.26, "alignment": "straddling (type I), with the lower conduction edge in InGaZnO₄ and the higher valence edge in InGaZnO₄"}, "standard_errors": {}, "definitions": {"valence_offset_eV": "The film's valence edge less the substrate's.", "conduction_offset_eV": "The film's conduction edge less the substrate's.", "work_of_separation_J_per_m2": "The energy to part the interface into two relaxed slabs, with the film still strained.", "shortest_distance_across_A": "The shortest distance between an atom of the substrate and one of the film.", "interface_dipole_eV": "How far joining raises the film's levels against the substrate's, from where a common vacuum level puts them."}, "search": ["the learned potential PET-MAD, with D3's dispersion, relaxed 32 placings, and has a work of separation of 0.13 J/m² for this one", "InGaZnO₄ ends, before relaxing and in one cell of its face, in InGaZnO₄, InGaZnO₄ at 1.7 Å"], "other_endings": [], "bonding": "shortest distance across 3.02 Å (Zn–Ar, the film's atom first); contacts within 1.17 times their covalent radii and 0.7 Å of both atoms' shortest: none", "structure": {"cell_A": [[-5.49, -9.51, 0.0], [10.981, -6.34, 0.0], [0.0, 0.0, 53.76]], "symbols": "Ar Ar Ar Ar Ar Ar Ar Ar Ar Ar Ar Ar Ar Ar Ar Ar Ar Ar Ar Ar Ar Ar Ar Ar Ar Ar Ar Ar Ar Ar Ar Ar Ar Ar Ar Ar Ar Ar Ar Ar Ar Ar Ar Ar Ar Ar Ar Ar Ar Ar Ar Ar Ar Ar Ar Ar Ar Ar Ar Ar Ar Ar Ar Ar Ar Ar Ar Ar Ar Ar Ar Ar Ar Ar Ar Ar Ar Ar Ar Ar Ar Ar Ar Ar Zn In Ga O O O O Zn In Ga O O O O Zn In Ga O O O O Zn In Ga O O O O Zn In Ga O O O O Zn In Ga O O O O Zn In Ga O O O O Zn In Ga O O O O Zn In Ga O O O O Zn In Ga O O O O Zn In Ga O O O O Zn In Ga O O O O Zn In Ga O O O O Zn In Ga O O O O Zn In Ga O O O O Zn In Ga O O O O Zn In Ga O O O O Zn In Ga O O O O Zn In Ga O O O O Zn In Ga O O O O Zn In Ga O O O O Zn In Ga O O O O Zn In Ga O O O O Zn In Ga O O O O Zn In Ga O O O O Zn In Ga O O O O Zn In Ga O O O O Zn In Ga O O O O Zn In Ga O O O O Zn In Ga O O O O Zn In Ga O O O O Zn In Ga O O O O Zn In Ga O O O O", "substrate_atoms": 84, "positions_from_the_learned_potential_A": [[-1.86, -9.52, 7.45], [-0.04, -8.47, 10.54], [-1.83, -7.4, 13.68], [-1.83, -9.51, 16.67], [-0.0, -8.45, 19.66], [-1.74, -7.55, 22.84], [-1.77, -9.57, 25.91], [7.29, -12.69, 7.45], [-1.87, -5.3, 10.54], [7.32, -10.57, 13.68], [-3.66, -6.34, 16.67], [-1.83, -5.28, 19.66], [7.41, -10.6, 22.65], [-3.56, -6.28, 25.72], [3.63, -12.69, 7.45], [5.45, -11.64, 10.54], [3.66, -10.57, 13.68], [3.66, -12.68, 16.67], [5.49, -11.62, 19.66], [3.73, -10.65, 22.89], [3.8, -12.42, 26.55], [1.8, -9.52, 7.45], [3.62, -8.47, 10.54], [1.83, -7.4, 13.68], [1.83, -9.51, 16.67], [3.66, -8.45, 19.66], [1.89, -7.46, 22.72], [1.85, -9.47, 25.69], [-0.03, -6.35, 7.45], [1.79, -5.3, 10.54], [-0.0, -4.23, 13.68], [-0.0, -6.34, 16.67], [1.83, -5.28, 19.66], [0.02, -4.43, 23.13], [-0.0, -6.38, 26.47], [9.12, -9.52, 7.45], [-0.04, -2.13, 10.54], [9.15, -7.4, 13.68], [9.15, -9.51, 16.67], [-0.0, -2.11, 19.66], [9.23, -7.56, 22.84], [-1.54, -3.04, 26.12], [5.46, -9.52, 7.45], [7.28, -8.47, 10.54], [5.49, -7.4, 13.68], [5.49, -9.51, 16.67], [7.32, -8.45, 19.66], [5.54, -7.4, 22.68], [5.72, -9.48, 25.66], [3.63, -6.35, 7.45], [5.45, -5.3, 10.54], [3.66, -4.23, 13.68], [3.66, -6.34, 16.67], [5.49, -5.28, 19.66], [3.72, -4.26, 22.68], [3.75, -6.42, 25.7], [1.8, -3.18, 7.45], [3.62, -2.13, 10.54], [1.83, -1.06, 13.68], [1.83, -3.17, 16.67], [-1.83, -11.62, 19.66], [1.85, -1.16, 22.84], [2.07, -3.26, 25.8], [10.95, -6.35, 7.45], [-3.7, -8.47, 10.54], [5.49, -13.74, 13.68], [0.0, 0.0, 16.67], [-3.66, -8.45, 19.66], [5.6, -13.74, 22.69], [5.51, -15.63, 25.69], [7.29, -6.35, 7.45], [9.11, -5.3, 10.54], [1.83, -13.74, 13.68], [7.32, -6.34, 16.67], [3.66, -14.79, 19.66], [2.01, -13.83, 22.77], [7.43, -6.31, 25.8], [5.46, -3.18, 7.45], [1.79, -11.64, 10.54], [-0.0, -10.57, 13.68], [5.49, -3.17, 16.67], [1.83, -11.62, 19.66], [0.04, -10.65, 22.66], [0.17, -12.7, 25.6], [2.4, -13.11, 45.96], [-3.84, -9.0, 46.04], [0.51, -2.28, 46.03], [2.28, -1.67, 46.13], [0.64, -4.08, 46.31], [-0.13, -0.56, 46.31], [8.48, -5.35, 46.21], [5.4, -12.27, 44.58], [9.8, -5.98, 44.56], [8.63, -9.22, 44.48], [-0.49, -2.56, 44.42], [-2.07, -4.8, 44.59], [-2.74, -9.47, 44.25], [5.95, -14.16, 44.56], [2.69, -12.78, 42.77], [-3.94, -8.55, 42.75], [0.38, -2.34, 42.75], [2.27, -2.1, 42.76], [0.7, -4.28, 42.82], [-0.04, -0.47, 42.79], [8.73, -5.12, 42.78], [5.48, -12.26, 41.07], [9.8, -5.99, 41.07], [8.62, -9.21, 41.07], [-0.48, -2.53, 41.07], [-2.0, -4.77, 41.07], [-2.82, -9.47, 41.07], [5.96, -14.15, 41.07], [2.74, -12.79, 39.36], [-3.93, -8.63, 39.36], [0.39, -2.34, 39.35], [2.27, -2.0, 39.36], [0.75, -4.24, 39.36], [-0.07, -0.49, 39.36], [8.7, -5.16, 39.36], [5.48, -12.26, 37.64], [9.8, -5.99, 37.64], [8.62, -9.21, 37.64], [-0.48, -2.53, 37.64], [-2.0, -4.77, 37.64], [-2.82, -9.47, 37.64], [5.96, -14.15, 37.64], [2.74, -12.79, 35.93], [-3.93, -8.63, 35.93], [0.39, -2.34, 35.93], [2.27, -2.0, 35.93], [0.75, -4.24, 35.93], [-0.07, -0.49, 35.93], [8.7, -5.16, 35.93], [5.48, -12.26, 34.22], [9.8, -5.99, 34.22], [8.62, -9.21, 34.22], [-0.48, -2.53, 34.22], [-2.0, -4.77, 34.22], [-2.82, -9.47, 34.22], [5.96, -14.15, 34.22], [2.69, -12.78, 32.52], [-3.94, -8.55, 32.53], [0.38, -2.33, 32.53], [2.27, -2.1, 32.52], [0.7, -4.28, 32.47], [-0.04, -0.47, 32.5], [8.73, -5.12, 32.51], [5.4, -12.27, 30.71], [9.8, -5.98, 30.73], [8.63, -9.22, 30.81], [-0.49, -2.56, 30.87], [-2.07, -4.81, 30.71], [-2.74, -9.47, 31.03], [5.95, -14.16, 30.72], [2.41, -13.11, 29.33], [-3.84, -9.0, 29.24], [0.51, -2.28, 29.25], [2.28, -1.67, 29.15], [0.64, -4.08, 28.97], [-0.13, -0.56, 28.98], [8.48, -5.35, 29.08], [2.4, -4.66, 45.96], [7.14, -6.89, 46.04], [6.0, -9.67, 46.03], [7.77, -9.07, 46.13], [6.14, -11.47, 46.31], [5.36, -7.96, 46.31], [2.99, -6.41, 46.21], [5.4, -3.81, 44.58], [4.3, -7.04, 44.56], [3.14, -10.28, 44.48], [5.0, -9.96, 44.42], [3.42, -12.2, 44.59], [8.24, -7.36, 44.25], [5.95, -5.71, 44.56], [2.69, -4.32, 42.77], [7.04, -6.44, 42.75], [5.87, -9.73, 42.75], [7.76, -9.5, 42.76], [6.19, -11.68, 42.82], [5.45, -7.87, 42.79], [3.24, -6.17, 42.78], [5.48, -3.81, 41.07], [4.31, -7.05, 41.07], [3.13, -10.26, 41.07], [5.01, -9.92, 41.07], [3.49, -12.16, 41.07], [8.17, -7.36, 41.07], [5.96, -5.69, 41.07], [2.74, -4.34, 39.36], [7.05, -6.52, 39.36], [5.88, -9.73, 39.35], [7.76, -9.4, 39.36], [6.24, -11.63, 39.36], [5.42, -7.89, 39.36], [3.21, -6.22, 39.36], [5.48, -3.81, 37.64], [4.31, -7.05, 37.64], [3.13, -10.26, 37.64], [5.01, -9.92, 37.64], [3.49, -12.16, 37.64], [8.17, -7.36, 37.64], [5.96, -5.69, 37.64], [2.74, -4.34, 35.93], [7.05, -6.52, 35.93], [5.88, -9.73, 35.93], [7.76, -9.4, 35.93], [6.24, -11.63, 35.93], [5.42, -7.89, 35.93], [3.21, -6.22, 35.93], [5.48, -3.81, 34.22], [4.31, -7.05, 34.22], [3.13, -10.26, 34.22], [5.01, -9.92, 34.22], [3.49, -12.16, 34.22], [8.17, -7.36, 34.22], [5.96, -5.69, 34.22], [2.69, -4.32, 32.52], [7.04, -6.44, 32.53], [5.87, -9.73, 32.53], [7.76, -9.5, 32.52], [6.19, -11.68, 32.47], [5.45, -7.86, 32.5], [3.24, -6.18, 32.51], [5.41, -3.81, 30.71], [4.31, -7.04, 30.73], [3.14, -10.28, 30.81], [5.0, -9.96, 30.87], [3.42, -12.2, 30.7], [8.24, -7.36, 31.04], [5.95, -5.71, 30.72], [2.4, -4.66, 29.34], [7.14, -6.89, 29.25], [6.0, -9.68, 29.25], [7.77, -9.07, 29.16], [6.13, -11.48, 28.97], [5.36, -7.96, 28.97], [2.99, -6.41, 29.08], [-3.09, -5.71, 45.96], [1.65, -7.95, 46.04], [0.51, -10.73, 46.03], [2.28, -10.12, 46.13], [0.64, -12.53, 46.31], [-0.13, -9.01, 46.31], [-2.5, -7.46, 46.21], [-0.09, -4.87, 44.58], [-1.19, -8.09, 44.56], [3.14, -1.83, 44.48], [-0.49, -11.01, 44.42], [3.42, -3.75, 44.59], [2.75, -8.42, 44.25], [0.46, -6.76, 44.56], [-2.8, -5.38, 42.77], [1.55, -7.49, 42.75], [0.38, -10.79, 42.75], [2.27, -10.56, 42.76], [0.7, -12.74, 42.82], [-0.04, -8.92, 42.79], [-2.25, -7.23, 42.78], [-0.01, -4.86, 41.07], [-1.18, -8.1, 41.07], [3.13, -1.81, 41.07], [-0.48, -10.98, 41.07], [3.49, -3.71, 41.07], [2.68, -8.41, 41.07], [0.47, -6.75, 41.07], [-2.75, -5.39, 39.36], [1.56, -7.57, 39.36], [0.39, -10.79, 39.35], [2.27, -10.45, 39.36], [0.75, -12.69, 39.36], [-0.07, -8.94, 39.36], [-2.28, -7.28, 39.36], [-0.01, -4.86, 37.64], [-1.18, -8.1, 37.64], [3.13, -1.81, 37.64], [-0.48, -10.98, 37.64], [3.49, -3.71, 37.64], [2.68, -8.41, 37.64], [0.47, -6.75, 37.64], [-2.75, -5.39, 35.93], [1.56, -7.57, 35.93], [0.39, -10.79, 35.93], [2.27, -10.45, 35.93], [0.75, -12.69, 35.93], [-0.07, -8.94, 35.93], [-2.28, -7.28, 35.93], [-0.01, -4.86, 34.22], [-1.18, -8.1, 34.22], [3.13, -1.81, 34.22], [-0.48, -10.98, 34.22], [3.49, -3.71, 34.22], [2.68, -8.41, 34.22], [0.47, -6.75, 34.22], [-2.8, -5.38, 32.52], [1.55, -7.49, 32.53], [0.38, -10.79, 32.53], [2.27, -10.56, 32.52], [0.7, -12.74, 32.47], [-0.04, -8.92, 32.5], [-2.25, -7.23, 32.51], [-0.09, -4.87, 30.71], [-1.18, -8.1, 30.73], [3.14, -1.83, 30.81], [-0.49, -11.01, 30.87], [3.42, -3.75, 30.7], [2.75, -8.42, 31.03], [0.46, -6.76, 30.72], [-3.09, -5.72, 29.34], [1.65, -7.95, 29.24], [0.51, -10.73, 29.25], [2.28, -10.13, 29.16], [0.64, -12.53, 28.97], [-0.13, -9.02, 28.97], [-2.5, -7.46, 29.07]], "relaxed_positions_A": [[-1.86, -9.52, 7.45], [-0.04, -8.47, 10.54], [-1.83, -7.4, 13.68], [-1.83, -9.51, 16.67], [0.0, -8.45, 19.66], [-1.76, -7.53, 22.84], [-1.79, -9.53, 26.05], [7.29, -12.69, 7.45], [-1.87, -5.3, 10.54], [7.32, -10.57, 13.68], [-3.66, -6.34, 16.67], [-1.83, -5.28, 19.66], [7.4, -10.61, 22.7], [-3.51, -6.26, 25.78], [3.63, -12.69, 7.45], [5.45, -11.64, 10.54], [3.66, -10.57, 13.68], [3.66, -12.68, 16.67], [5.49, -11.62, 19.66], [3.73, -10.63, 22.85], [3.75, -12.46, 26.62], [1.8, -9.52, 7.45], [3.62, -8.47, 10.54], [1.83, -7.4, 13.68], [1.83, -9.51, 16.67], [3.66, -8.45, 19.66], [1.89, -7.45, 22.73], [1.88, -9.46, 25.79], [-0.03, -6.35, 7.45], [1.79, -5.3, 10.54], [0.0, -4.23, 13.68], [0.0, -6.34, 16.67], [1.83, -5.28, 19.66], [0.03, -4.38, 23.07], [0.07, -6.39, 26.56], [9.12, -9.52, 7.45], [-0.04, -2.13, 10.54], [9.15, -7.4, 13.68], [9.15, -9.51, 16.67], [0.0, -2.11, 19.66], [9.23, -7.52, 22.82], [-1.57, -3.06, 26.19], [5.46, -9.52, 7.45], [7.28, -8.47, 10.54], [5.49, -7.4, 13.68], [5.49, -9.51, 16.67], [7.32, -8.45, 19.66], [5.57, -7.42, 22.72], [5.68, -9.5, 25.77], [3.63, -6.35, 7.45], [5.45, -5.3, 10.54], [3.66, -4.23, 13.68], [3.66, -6.34, 16.67], [5.49, -5.28, 19.66], [3.72, -4.29, 22.69], [3.76, -6.4, 25.8], [1.8, -3.18, 7.45], [3.62, -2.13, 10.54], [1.83, -1.06, 13.68], [1.83, -3.17, 16.67], [-1.83, -11.62, 19.66], [1.88, -1.16, 22.82], [2.03, -3.23, 25.88], [10.95, -6.35, 7.45], [-3.7, -8.47, 10.54], [5.49, -13.74, 13.68], [0.0, 0.0, 16.67], [-3.66, -8.45, 19.66], [5.58, -13.77, 22.7], [5.54, -15.65, 25.76], [7.29, -6.35, 7.45], [9.11, -5.3, 10.54], [1.83, -13.74, 13.68], [7.32, -6.34, 16.67], [3.66, -14.79, 19.66], [1.97, -13.82, 22.75], [7.41, -6.33, 25.92], [5.46, -3.18, 7.45], [1.79, -11.64, 10.54], [0.0, -10.57, 13.68], [5.49, -3.17, 16.67], [1.83, -11.62, 19.66], [0.06, -10.63, 22.69], [0.16, -12.68, 25.69], [2.4, -13.11, 45.92], [-3.84, -9.0, 46.0], [0.51, -2.28, 45.99], [2.28, -1.67, 46.08], [0.64, -4.08, 46.26], [-0.13, -0.56, 46.26], [8.48, -5.35, 46.16], [5.4, -12.27, 44.53], [9.79, -5.98, 44.51], [8.63, -9.22, 44.43], [-0.49, -2.56, 44.37], [-2.07, -4.8, 44.54], [-2.74, -9.47, 44.21], [5.94, -14.16, 44.52], [2.69, -12.77, 42.72], [-3.94, -8.55, 42.7], [0.38, -2.33, 42.71], [2.27, -2.1, 42.72], [0.7, -4.28, 42.77], [-0.04, -0.47, 42.74], [8.73, -5.12, 42.73], [5.48, -12.26, 41.02], [9.8, -5.99, 41.02], [8.62, -9.2, 41.02], [-0.48, -2.53, 41.02], [-2.0, -4.76, 41.02], [-2.82, -9.47, 41.02], [5.96, -14.15, 41.02], [2.73, -12.79, 39.31], [-3.93, -8.63, 39.31], [0.39, -2.34, 39.31], [2.26, -2.0, 39.31], [0.75, -4.24, 39.31], [-0.07, -0.49, 39.31], [8.7, -5.16, 39.31], [5.48, -12.26, 37.6], [9.8, -5.99, 37.6], [8.62, -9.2, 37.59], [-0.48, -2.53, 37.6], [-2.0, -4.76, 37.6], [-2.82, -9.47, 37.6], [5.96, -14.15, 37.6], [2.73, -12.79, 35.88], [-3.93, -8.63, 35.88], [0.39, -2.34, 35.88], [2.26, -2.0, 35.88], [0.75, -4.24, 35.88], [-0.07, -0.49, 35.88], [8.7, -5.16, 35.88], [5.48, -12.26, 34.17], [9.8, -5.99, 34.17], [8.62, -9.2, 34.17], [-0.48, -2.53, 34.17], [-2.0, -4.76, 34.17], [-2.82, -9.47, 34.17], [5.96, -14.15, 34.17], [2.69, -12.78, 32.47], [-3.94, -8.54, 32.49], [0.38, -2.34, 32.48], [2.27, -2.1, 32.47], [0.7, -4.28, 32.42], [-0.04, -0.47, 32.45], [8.73, -5.12, 32.46], [5.41, -12.27, 30.66], [9.79, -5.97, 30.69], [8.63, -9.23, 30.76], [-0.49, -2.56, 30.82], [-2.07, -4.81, 30.65], [-2.75, -9.48, 30.98], [5.95, -14.16, 30.67], [2.42, -13.1, 29.26], [-3.84, -9.0, 29.2], [0.5, -2.28, 29.21], [2.27, -1.68, 29.11], [0.64, -4.08, 28.93], [-0.13, -0.56, 28.95], [8.48, -5.35, 29.04], [2.4, -4.66, 45.92], [7.14, -6.89, 46.0], [6.0, -9.67, 45.99], [7.77, -9.07, 46.08], [6.13, -11.47, 46.26], [5.36, -7.96, 46.26], [2.99, -6.41, 46.16], [5.4, -3.81, 44.53], [4.3, -7.03, 44.51], [3.14, -10.28, 44.43], [5.0, -9.96, 44.37], [3.42, -12.2, 44.54], [8.24, -7.36, 44.21], [5.94, -5.71, 44.52], [2.69, -4.32, 42.72], [7.04, -6.43, 42.7], [5.87, -9.73, 42.71], [7.76, -9.5, 42.72], [6.19, -11.68, 42.77], [5.45, -7.87, 42.74], [3.24, -6.17, 42.73], [5.48, -3.81, 41.02], [4.31, -7.05, 41.02], [3.13, -10.26, 41.02], [5.01, -9.92, 41.02], [3.49, -12.16, 41.02], [8.16, -7.36, 41.02], [5.96, -5.69, 41.02], [2.73, -4.34, 39.31], [7.05, -6.52, 39.31], [5.88, -9.73, 39.31], [7.75, -9.4, 39.31], [6.24, -11.63, 39.31], [5.42, -7.89, 39.31], [3.21, -6.22, 39.31], [5.48, -3.81, 37.6], [4.31, -7.05, 37.6], [3.13, -10.26, 37.59], [5.01, -9.92, 37.6], [3.49, -12.16, 37.6], [8.16, -7.36, 37.6], [5.96, -5.69, 37.6], [2.73, -4.34, 35.88], [7.05, -6.52, 35.88], [5.88, -9.73, 35.88], [7.75, -9.4, 35.88], [6.24, -11.63, 35.88], [5.42, -7.89, 35.88], [3.21, -6.22, 35.88], [5.48, -3.81, 34.17], [4.31, -7.05, 34.17], [3.13, -10.26, 34.17], [5.01, -9.92, 34.17], [3.49, -12.16, 34.17], [8.16, -7.36, 34.17], [5.96, -5.69, 34.17], [2.69, -4.33, 32.47], [7.04, -6.43, 32.49], [5.87, -9.73, 32.48], [7.76, -9.5, 32.48], [6.19, -11.68, 32.42], [5.45, -7.87, 32.45], [3.24, -6.18, 32.46], [5.41, -3.82, 30.66], [4.3, -7.03, 30.69], [3.14, -10.28, 30.76], [5.0, -9.95, 30.82], [3.42, -12.2, 30.65], [8.23, -7.36, 30.99], [5.95, -5.71, 30.67], [2.41, -4.65, 29.27], [7.14, -6.89, 29.2], [5.99, -9.67, 29.2], [7.76, -9.08, 29.12], [6.13, -11.48, 28.92], [5.35, -7.95, 28.94], [2.99, -6.4, 29.04], [-3.09, -5.71, 45.92], [1.65, -7.95, 46.0], [0.51, -10.73, 45.99], [2.28, -10.12, 46.08], [0.64, -12.53, 46.26], [-0.13, -9.01, 46.26], [-2.5, -7.46, 46.16], [-0.09, -4.87, 44.53], [-1.19, -8.09, 44.51], [3.14, -1.83, 44.43], [-0.49, -11.01, 44.37], [3.42, -3.75, 44.54], [2.75, -8.42, 44.21], [0.45, -6.76, 44.52], [-2.8, -5.38, 42.72], [1.55, -7.49, 42.7], [0.38, -10.79, 42.71], [2.27, -10.56, 42.72], [0.7, -12.74, 42.77], [-0.04, -8.92, 42.74], [-2.25, -7.23, 42.73], [-0.01, -4.86, 41.02], [-1.18, -8.1, 41.02], [3.13, -1.81, 41.02], [-0.48, -10.98, 41.02], [3.49, -3.71, 41.02], [2.67, -8.41, 41.02], [0.47, -6.75, 41.02], [-2.76, -5.39, 39.31], [1.56, -7.57, 39.31], [0.39, -10.79, 39.31], [2.26, -10.45, 39.31], [0.75, -12.69, 39.31], [-0.07, -8.94, 39.31], [-2.28, -7.28, 39.31], [-0.01, -4.86, 37.6], [-1.18, -8.1, 37.6], [3.13, -1.81, 37.59], [-0.48, -10.98, 37.6], [3.49, -3.71, 37.6], [2.67, -8.41, 37.6], [0.47, -6.75, 37.6], [-2.76, -5.39, 35.88], [1.56, -7.57, 35.88], [0.39, -10.79, 35.88], [2.26, -10.45, 35.88], [0.75, -12.69, 35.88], [-0.07, -8.94, 35.88], [-2.28, -7.28, 35.88], [-0.01, -4.86, 34.17], [-1.18, -8.1, 34.17], [3.13, -1.81, 34.17], [-0.48, -10.98, 34.17], [3.49, -3.71, 34.17], [2.67, -8.41, 34.17], [0.47, -6.75, 34.17], [-2.8, -5.38, 32.47], [1.55, -7.49, 32.49], [0.38, -10.79, 32.48], [2.27, -10.56, 32.47], [0.7, -12.73, 32.42], [-0.04, -8.92, 32.45], [-2.25, -7.23, 32.46], [-0.09, -4.88, 30.66], [-1.19, -8.09, 30.69], [3.14, -1.83, 30.76], [-0.49, -11.01, 30.82], [3.42, -3.75, 30.65], [2.74, -8.42, 30.98], [0.46, -6.76, 30.67], [-3.08, -5.71, 29.27], [1.65, -7.95, 29.19], [0.5, -10.73, 29.21], [2.27, -10.14, 29.12], [0.64, -12.53, 28.93], [-0.13, -9.02, 28.95], [-2.5, -7.46, 29.03]], "largest_force_eV_per_A": 0.052}, "run_times": ["structure search with the learned potential PET-MAD and D3 (315 atoms): 730 s on 16 vCPUs (Intel Xeon).", "r²SCAN+rVV10 potentials and edges of a bulk crystal in our DFT code, 2 runs (1 to 7 atoms): 7 to 9 s each on 16 vCPUs (AMD EPYC, Intel Xeon).", "HSE06 band edges of a bulk crystal in our DFT code, 2 runs (1 to 7 atoms): 5 to 10 s each on 16 vCPUs (AMD EPYC).", "r²SCAN+rVV10 relaxation of a slab in our DFT code, 3 runs (84 to 315 atoms): 73 to 2,089 s each on 16 vCPUs (Intel Xeon).", "r²SCAN+rVV10 single point of a slab in our DFT code, 3 runs (84 to 315 atoms): 37 to 384 s each on 16 vCPUs (Intel Xeon)."]}